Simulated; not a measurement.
{"material": "I4/m Hf₅Te₄(110) on P2/c GdTaO₄(001)", "family": "metals on semiconductors and insulators", "design": {"substrate": "GdTaO4", "film": "Hf5Te4", "fit": 1}, "method": "One abrupt interface between two stoichiometric slabs in vacuum, at 0 K, with the film strained to the substrate. Indices are on the axes of each space group's standard setting. Each crystal was relaxed beforehand in r²SCAN+rVV10 in VASP. The learned potential PET-MAD ranked its faces and endings, and with D3 chose the arrangement, and but for magnetic metals and some other magnets set the film's thinning and inner displacements and each slab's far face, which DFT holds as they are. r²SCAN+rVV10 in our DFT code (PAW, 480 eV, dipole correction) relaxed up to 6 Å on each side of the interface, and the same atoms of each slab alone, for up to three pairs of endings. The values are those of the pair with the highest work of separation less the cost of its two cuts, which is the potential's less what the bare slabs gain in DFT. Band edges are those of the unstrained bulk crystals in HSE06, plus any spin–orbit shift from r²SCAN in VASP, lined up by the atoms' potentials in each slab's middle, and followed to the interface along any field there.", "check_against_measurements": {"summary": "The barriers were compared with published measurements on 249 pairs, whatever face was measured and with a pair's two barriers related by its measured gap, and were 0.45 eV off for electrons and 0.53 for holes (root mean square), with the largest misses on wide gaps. Their differences between two substrates under one metal beat predicting none, though for electrons only narrowly without the gaps of over 5 eV, but those between two metals on one substrate didn't: they were 0.44 eV off against 0.38, though 70% of those measured at 0.2 eV or more had the right sign. The works were compared with those of 62 pairs, mostly from liquid drops on ceramics or glass and then raised by 28% (the median by which the solid metals' calculated surface energies exceed their liquids' measured surface tensions), and were 0.76 J/m² too high on average, most of all on nitrides, SiC and diamond, and their differences were worse than predicting none (1.04 against 0.54 J/m²). The dipole is unchecked. Where two metals' barriers were calculated to differ by 0.65 eV or more, the measured difference was typically a third of that, so a ranking of metals is the calculation's, and may not hold in real contacts. The 25 electron barriers that were calculated at 0.6 eV or less, with 1.5 eV or more for holes, were 0.5 eV too low on average. About a fifth of the library was added after this comparison: most of its magnets, ordered alloys and semimetals, every crystal of over 24 atoms, and those with Pr, Nd or a noble gas. Eleven electron barriers with those metals, seven of them Cr's, were then 0.77 eV off, or 0.43 without Cr on BN, which was 2.2 eV too low. Three more were stopped unfinished.", "properties": {"electron barrier": {"bar": "missed, with an error in a change of substrate of 0.63 eV, against a bar of 0.40 and 1.31 for predicting no change", "least_change_taken_as_resolved": "0.65 eV"}, "hole barrier": {"bar": "missed, with an error in a change of substrate of 0.80 eV, against a bar of 0.40 and 1.71 for predicting no change", "least_change_taken_as_resolved": "0.8 eV"}}, "failed": {"a barrier's change between two metals on one substrate": "an error of 0.44 eV, against a bar of 0.40 and 0.38 for predicting no change", "work of separation": "an error in a change of 1.04 J/m², against a bar of 0.45 and 0.54 for predicting no change"}}, "known_limit": "Against measurements of liquid metals on crystals with a gap, this method's works of separation did worse than predicting no change. They are those of ideal, clean faces, and can be many times the measured ones, above all on diamond, SiC and nitrides. Where our DFT code holds a lanthanide's 4f shell in the core, it uses pslibrary's PAW files with an added f projector. That projector was set by agreement with VASP, so a repeat in VASP isn't wholly independent.", "warnings": ["The 4f electrons of Gd are held in the core, as for a trivalent atom, by pslibrary's PAW files with an added f projector that was set by agreement with VASP.", "Nothing tests how far the two crystals would react in time, or whether this interface could be grown. Other faces, endings or oxygen contents can give very different values."], "caution": "Some of these results are doubtful; see the notes after them.", "substrate": {"formula": "GdTaO4", "space_group": "P2/c", "lattice_lengths_A": [5.141, 5.462, 5.326], "face": "(001)", "cells_in_the_ending": 1, "outer_planes_before_relaxing": "O, O at 0.5 Å, GdTa at 1.3 Å, O at 2.1 Å (the cut goes through a plane of O₂, and leaves it partly filled, with O)", "on_the_relaxed_bare_face": "each element's outermost atom lies at a depth of 0.0 Å for O, 1.1 Å for Gd and 1.1 Å for Ta", "hse06_gap_eV": 5.6, "r2scan_rvv10_gap_without_spin_orbit_coupling_eV": 4.54, "spin_orbit_coupling_included": true, "bare_ionisation_energy_eV": 8.46, "bare_electron_affinity_eV": 2.85}, "film": {"formula": "Hf5Te4", "space_group": "I4/m", "lattice_lengths_A": [10.664, 10.664, 3.773], "face": "(110)", "cells_in_the_ending": 1, "outer_planes_before_relaxing": "HfTe, Te at 0.8 Å, Hf at 2.1 Å, Hf at 2.5 Å", "on_the_relaxed_bare_face": "each element's outermost atom lies at a depth of 0.0 Å for Te and 0.4 Å for Hf", "note": "The lattice lengths are the unstrained crystal's, and the bare levels the strained film's.", "bare_work_function_eV": 3.49}, "fit": "3 cells of Hf₅Te₄(110) on 3 of GdTaO₄(001), with [1-1-1] along [110], in 84.2 Å² and 180 atoms; the film is strained by +2.9% and −4.1% in the plane and +0.5% along its normal", "values": {"electron_barrier_eV": 0.47, "hole_barrier_eV": 5.13, "work_of_separation_J_per_m2": 0.89, "shortest_distance_across_A": 2.16, "interface_dipole_eV": 0.17}, "standard_errors": {"electron_barrier_eV": 0.2, "hole_barrier_eV": 0.2, "interface_dipole_eV": 0.2}, "definitions": {"electron_barrier_eV": "The substrate's conduction edge less the Fermi level.", "hole_barrier_eV": "The Fermi level less the substrate's valence edge.", "work_of_separation_J_per_m2": "The energy to part the interface into two relaxed slabs, with the film still strained.", "shortest_distance_across_A": "The shortest distance between an atom of the substrate and one of the film.", "interface_dipole_eV": "How far joining raises the film's levels against the substrate's, from where a common vacuum level puts them.", "standard_errors": "Rough allowances for tied endings, a field in a slab, charge in r²SCAN's bands or a semimetal's gap on the k-mesh. They aren't statistical, and leave out the method's own error."}, "search": ["the learned potential PET-MAD, with D3's dispersion, relaxed 32 placings, and has a work of separation of 1.10 J/m² for this one", "GdTaO₄ ends, before relaxing and in one cell of its face, in O, O at 0.5 Å, GdTa at 1.3 Å, O at 2.1 Å (the cut goes through a plane of O₂, and leaves it partly filled, with O)", "Hf₅Te₄ ends, before relaxing and in one cell of its face, in HfTe, Te at 0.8 Å, Hf at 2.1 Å, Hf at 2.5 Å", "the potential has no spin, and was given Y in place of Gd"], "other_endings": [], "bonding": "shortest distance across 2.16 Å (Hf–O, the film's atom first); contacts within 1.17 times their covalent radii and 0.7 Å of both atoms' shortest: Hf–O 4.7 per nm² at 2.16–2.40 Å, Te–Gd 4.7 per nm² at 3.48–3.88 Å, Te–Ta 1.2 per nm² at 3.52 Å", "structure": {"cell_A": [[5.141, 5.462, 0.0], [-10.282, 5.462, 0.0], [0.0, 0.0, 46.08]], "symbols": "O O Gd Ta O O O O Gd Ta O O O O Gd Ta O O O O Gd Ta O O O O Gd Ta O O O O Gd Ta O O O O Gd Ta O O O O Gd Ta O O O O Gd Ta O O O O Gd Ta O O O O Gd Ta O O O O Gd Ta O O O O Gd Ta O O O O Gd Ta O O O O Gd Ta O O O O Gd Ta O O O O Gd Ta O O O O Gd Ta O O O O Gd Ta O O O O Gd Ta O O O O Gd Ta O O Te Hf Te Hf Hf Hf Te Hf Te Te Hf Te Hf Hf Hf Te Hf Te Te Hf Te Hf Hf Hf Te Hf Te Te Hf Te Hf Hf Hf Te Hf Te Te Hf Te Hf Hf Hf Te Hf Te Te Hf Te Hf Hf Hf Te Hf Te", "substrate_atoms": 126, "positions_from_the_learned_potential_A": [[-4.89, 8.2, 6.79], [-6.91, 5.14, 6.97], [-3.26, 6.76, 7.89], [-5.8, 3.94, 7.84], [-4.47, 10.54, 8.59], [-1.98, 8.44, 8.93], [-4.65, 7.91, 9.39], [-2.05, 5.87, 9.66], [-3.45, 9.62, 10.47], [-0.86, 7.09, 10.48], [-4.85, 5.86, 11.28], [-2.21, 7.87, 11.7], [-4.97, 8.48, 11.9], [-7.5, 5.01, 12.32], [-3.75, 6.74, 13.1], [-6.32, 3.79, 13.1], [-5.14, 10.47, 13.89], [-2.51, 8.53, 14.38], [-0.15, 7.86, 14.47], [-2.67, 5.92, 14.97], [-4.06, 9.64, 15.75], [-1.49, 7.14, 15.75], [-0.31, 5.92, 16.53], [-2.82, 7.86, 17.03], [-5.6, 3.07, 17.12], [-8.12, 5.01, 17.61], [-4.37, 6.74, 18.39], [-6.94, 3.79, 18.39], [-5.76, 5.01, 19.18], [-3.11, 8.47, 19.65], [-0.73, 7.84, 19.91], [-3.25, 5.86, 20.25], [-4.63, 9.61, 20.95], [-2.11, 7.07, 21.07], [-1.03, 5.78, 22.02], [-3.41, 7.97, 22.17], [-0.98, 8.45, 22.66], [-8.84, 5.02, 22.94], [-5.01, 6.7, 23.61], [-2.42, 9.3, 23.67], [-6.51, 5.17, 24.39], [-3.38, 8.0, 24.74], [0.25, 2.74, 6.79], [3.38, 5.14, 6.97], [-8.4, 6.76, 7.89], [-5.8, 9.41, 7.84], [0.67, 5.08, 8.59], [-7.12, 8.44, 8.93], [0.49, 2.45, 9.39], [-7.19, 5.87, 9.66], [1.69, 4.16, 10.47], [-6.0, 7.09, 10.48], [0.29, 0.4, 11.28], [-7.35, 7.87, 11.7], [0.17, 3.02, 11.9], [2.78, 5.01, 12.32], [-8.89, 6.74, 13.1], [-6.32, 9.25, 13.1], [0.0, 5.01, 13.89], [2.63, 3.07, 14.38], [-5.29, 7.86, 14.47], [-7.81, 5.92, 14.97], [1.08, 4.18, 15.75], [-6.63, 7.14, 15.75], [-5.45, 5.92, 16.53], [-7.96, 7.86, 17.03], [-5.6, 8.53, 17.12], [2.16, 5.01, 17.61], [0.77, 1.28, 18.39], [3.34, 3.79, 18.39], [4.53, 5.01, 19.18], [2.01, 3.03, 19.67], [-5.89, 7.86, 19.8], [-8.44, 5.89, 20.27], [0.45, 4.18, 21.0], [-7.25, 7.12, 21.0], [-6.08, 5.87, 21.8], [1.75, 2.5, 22.25], [-6.06, 8.46, 22.44], [1.48, 5.16, 22.92], [0.29, 1.29, 23.62], [2.94, 4.08, 23.41], [3.95, 5.1, 24.6], [2.42, 2.94, 24.8], [-4.89, 2.74, 6.79], [-1.77, 5.14, 6.97], [1.88, 6.76, 7.89], [-0.66, 3.94, 7.84], [-4.47, 5.08, 8.59], [-1.98, 2.97, 8.93], [0.49, 7.91, 9.39], [3.1, 5.87, 9.66], [-3.45, 4.16, 10.47], [-0.86, 1.62, 10.48], [0.29, 5.86, 11.28], [-2.21, 2.41, 11.7], [-4.97, 3.02, 11.9], [-2.36, 5.01, 12.32], [1.39, 6.74, 13.1], [-1.18, 3.79, 13.1], [-5.14, 5.01, 13.89], [-2.51, 3.07, 14.38], [-0.15, 2.39, 14.47], [2.47, 5.92, 14.97], [-4.06, 4.18, 15.75], [-1.49, 1.68, 15.75], [-0.31, 0.46, 16.53], [-2.82, 2.39, 17.03], [-0.46, 3.07, 17.12], [-2.98, 5.01, 17.61], [0.77, 6.74, 18.39], [-1.8, 3.79, 18.39], [-0.62, 5.01, 19.18], [-3.12, 3.0, 19.63], [-0.73, 2.4, 19.89], [1.88, 5.85, 20.25], [-4.66, 4.18, 21.01], [-2.14, 1.63, 21.02], [4.08, 5.8, 22.02], [-3.42, 2.52, 22.1], [-0.88, 3.03, 22.63], [-3.6, 5.2, 22.93], [0.48, 7.0, 23.7], [-2.08, 4.26, 23.58], [-0.97, 5.31, 24.73], [-3.0, 3.07, 24.57], [-4.25, 6.39, 39.29], [-1.56, 7.31, 38.9], [-7.44, 4.59, 38.59], [-6.25, 6.76, 37.14], [-0.03, 6.07, 36.69], [-5.8, 3.54, 36.35], [-4.59, 5.74, 34.94], [-5.36, 8.44, 34.28], [-2.64, 9.41, 34.19], [-5.97, 7.3, 31.69], [-3.25, 8.27, 31.59], [-5.71, 3.71, 30.99], [-4.55, 5.95, 29.56], [-1.7, 7.02, 29.19], [-7.43, 4.51, 28.78], [-6.21, 6.71, 27.26], [-3.54, 7.68, 26.86], [-0.78, 8.49, 26.63], [-7.67, 8.21, 39.29], [-4.99, 9.13, 38.9], [-0.58, 0.95, 38.59], [0.6, 3.12, 37.14], [-3.45, 7.89, 36.69], [-9.22, 5.36, 36.35], [-8.02, 7.56, 34.94], [1.5, 4.8, 34.28], [4.22, 5.77, 34.19], [0.89, 3.66, 31.69], [3.61, 4.63, 31.59], [-9.13, 5.53, 30.96], [-7.92, 7.71, 29.49], [-5.16, 8.87, 29.17], [-0.66, 0.88, 28.8], [0.55, 3.04, 27.3], [3.31, 3.94, 26.54], [-9.39, 5.0, 26.7], [-0.82, 4.57, 39.29], [1.87, 5.49, 38.9], [-4.01, 2.77, 38.59], [-2.82, 4.94, 37.14], [3.4, 4.25, 36.69], [-2.37, 1.72, 36.35], [-1.17, 3.92, 34.94], [-1.93, 6.62, 34.28], [0.79, 7.59, 34.19], [-2.54, 5.48, 31.69], [0.18, 6.45, 31.59], [-2.28, 1.88, 30.99], [-1.09, 4.06, 29.52], [1.71, 5.16, 29.19], [-4.05, 2.66, 28.83], [-2.96, 4.9, 27.38], [-0.32, 5.68, 26.78], [2.39, 6.64, 26.72]], "relaxed_positions_A": [[-4.89, 8.2, 6.79], [-6.91, 5.14, 6.97], [-3.26, 6.76, 7.89], [-5.8, 3.94, 7.84], [-4.47, 10.54, 8.59], [-1.98, 8.44, 8.93], [-4.65, 7.91, 9.39], [-2.05, 5.87, 9.66], [-3.45, 9.62, 10.47], [-0.86, 7.09, 10.48], [-4.85, 5.86, 11.28], [-2.21, 7.87, 11.7], [-4.97, 8.48, 11.9], [-7.5, 5.01, 12.32], [-3.75, 6.74, 13.1], [-6.32, 3.79, 13.1], [-5.14, 10.47, 13.89], [-2.51, 8.53, 14.38], [-0.15, 7.86, 14.47], [-2.67, 5.92, 14.97], [-4.06, 9.64, 15.75], [-1.49, 7.14, 15.75], [-0.31, 5.92, 16.53], [-2.82, 7.86, 17.03], [-5.6, 3.07, 17.12], [-8.12, 5.01, 17.61], [-4.37, 6.74, 18.39], [-6.94, 3.79, 18.39], [-5.76, 5.01, 19.18], [-3.12, 8.5, 19.62], [-0.75, 7.84, 19.87], [-3.25, 5.88, 20.25], [-4.64, 9.63, 21.02], [-2.1, 7.08, 21.09], [-1.06, 5.78, 22.01], [-3.41, 7.97, 22.16], [-0.97, 8.44, 22.62], [-8.85, 5.01, 22.98], [-5.03, 6.71, 23.75], [-2.4, 9.29, 23.69], [-6.51, 5.13, 24.44], [-3.32, 8.01, 24.76], [0.25, 2.74, 6.79], [3.38, 5.14, 6.97], [-8.4, 6.76, 7.89], [-5.8, 9.41, 7.84], [0.67, 5.08, 8.59], [-7.12, 8.44, 8.93], [0.49, 2.45, 9.39], [-7.19, 5.87, 9.66], [1.69, 4.16, 10.47], [-6.0, 7.09, 10.48], [0.29, 0.4, 11.28], [-7.35, 7.87, 11.7], [0.17, 3.02, 11.9], [2.78, 5.01, 12.32], [-8.89, 6.74, 13.1], [-6.32, 9.25, 13.1], [0.0, 5.01, 13.89], [2.63, 3.07, 14.38], [-5.29, 7.86, 14.47], [-7.81, 5.92, 14.97], [1.08, 4.18, 15.75], [-6.63, 7.14, 15.75], [-5.45, 5.92, 16.53], [-7.96, 7.86, 17.03], [-5.6, 8.53, 17.12], [2.16, 5.01, 17.61], [0.77, 1.28, 18.39], [3.34, 3.79, 18.39], [4.53, 5.01, 19.18], [2.0, 3.05, 19.63], [-5.91, 7.86, 19.77], [-8.42, 5.89, 20.25], [0.46, 4.17, 21.05], [-7.24, 7.12, 21.02], [-6.11, 5.87, 21.83], [1.72, 2.46, 22.21], [-6.1, 8.46, 22.44], [1.48, 5.13, 22.94], [0.3, 1.27, 23.77], [2.87, 3.98, 23.49], [3.93, 5.03, 24.59], [2.31, 2.77, 24.78], [-4.89, 2.74, 6.79], [-1.77, 5.14, 6.97], [1.88, 6.76, 7.89], [-0.66, 3.94, 7.84], [-4.47, 5.08, 8.59], [-1.98, 2.97, 8.93], [0.49, 7.91, 9.39], [3.1, 5.87, 9.66], [-3.45, 4.16, 10.47], [-0.86, 1.62, 10.48], [0.29, 5.86, 11.28], [-2.21, 2.41, 11.7], [-4.97, 3.02, 11.9], [-2.36, 5.01, 12.32], [1.39, 6.74, 13.1], [-1.18, 3.79, 13.1], [-5.14, 5.01, 13.89], [-2.51, 3.07, 14.38], [-0.15, 2.39, 14.47], [2.47, 5.92, 14.97], [-4.06, 4.18, 15.75], [-1.49, 1.68, 15.75], [-0.31, 0.46, 16.53], [-2.82, 2.39, 17.03], [-0.46, 3.07, 17.12], [-2.98, 5.01, 17.61], [0.77, 6.74, 18.39], [-1.8, 3.79, 18.39], [-0.62, 5.01, 19.18], [-3.13, 3.03, 19.6], [-0.75, 2.4, 19.84], [1.9, 5.87, 20.24], [-4.66, 4.19, 21.07], [-2.11, 1.64, 21.04], [4.13, 5.86, 21.99], [-3.42, 2.5, 22.1], [-0.9, 3.04, 22.61], [-3.6, 5.19, 22.95], [0.51, 7.0, 23.8], [-2.07, 4.26, 23.61], [-0.97, 5.3, 24.74], [-2.95, 3.04, 24.59], [-4.28, 6.38, 39.37], [-1.59, 7.3, 38.98], [-7.47, 4.58, 38.67], [-6.28, 6.75, 37.22], [-0.06, 6.06, 36.77], [-5.83, 3.53, 36.43], [-4.62, 5.73, 35.02], [-5.39, 8.43, 34.36], [-2.67, 9.4, 34.27], [-6.0, 7.3, 31.77], [-3.28, 8.26, 31.67], [-5.76, 3.69, 31.04], [-4.56, 5.9, 29.64], [-1.72, 6.98, 29.24], [-7.48, 4.46, 28.8], [-6.28, 6.68, 27.42], [-3.65, 7.69, 26.88], [-0.8, 8.42, 26.7], [-7.7, 8.21, 39.37], [-5.02, 9.12, 38.98], [-0.61, 0.94, 38.67], [0.57, 3.11, 37.22], [-3.48, 7.88, 36.77], [-9.26, 5.35, 36.43], [-8.05, 7.55, 35.02], [1.47, 4.79, 34.36], [4.19, 5.76, 34.27], [0.86, 3.65, 31.77], [3.58, 4.62, 31.67], [-9.15, 5.51, 31.0], [-7.98, 7.72, 29.6], [-5.22, 8.85, 29.24], [-0.68, 0.88, 28.89], [0.55, 3.03, 27.41], [3.3, 3.83, 26.57], [-9.47, 5.01, 26.78], [-0.85, 4.56, 39.37], [1.84, 5.48, 38.98], [-4.04, 2.76, 38.67], [-2.86, 4.93, 37.22], [3.37, 4.24, 36.77], [-2.4, 1.71, 36.43], [-1.2, 3.91, 35.02], [-1.96, 6.61, 34.36], [0.76, 7.58, 34.27], [-2.57, 5.48, 31.77], [0.15, 6.44, 31.67], [-2.31, 1.87, 31.07], [-1.13, 4.05, 29.57], [1.67, 5.16, 29.26], [-4.07, 2.68, 28.9], [-3.0, 4.9, 27.42], [-0.34, 5.62, 26.81], [2.38, 6.58, 26.79]], "largest_force_eV_per_A": 0.077}, "notes_on_the_results": {"warnings": ["GdTaO₄'s bare levels, and so the dipole, are those of its partly filled plane, and may be far from a real surface's. So may the line-up, where the crystals hardly bond.", "The Fermi level has reached r²SCAN's own conduction band, whose carriers hold it back, so the barriers are less sure. The edges are read just behind the relaxed atoms."]}, "run_times": ["structure search with the learned potential PET-MAD and D3 (180 atoms): 290 s on 16 vCPUs (Intel Xeon).", "r²SCAN+rVV10 potentials and edges of a bulk crystal in our DFT code (12 atoms): 5 s on 16 vCPUs (AMD EPYC).", "HSE06 band edges of a bulk crystal in our DFT code (12 atoms): 31 s on 16 vCPUs (AMD EPYC).", "r²SCAN+rVV10 relaxation of a slab in our DFT code, 3 runs (126 to 180 atoms): 537 to 10,568 s each on 16 vCPUs (Intel Xeon).", "r²SCAN+rVV10 single point of a slab in our DFT code (180 atoms): 3,564 s on 60 vCPUs (Intel Xeon).", "r²SCAN+rVV10 single point of a slab in our DFT code (126 atoms): 1,223 s on 16 vCPUs (Intel Xeon).", "r²SCAN+rVV10 relaxation of a slab in our DFT code (54 atoms): 106 s on 16 vCPUs (Intel Xeon).", "r²SCAN+rVV10 single point of a slab in our DFT code (54 atoms): 178 s on 16 vCPUs (Intel Xeon)."]}